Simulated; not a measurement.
{"series": "Thermal ALD from Ru(C2H5)Cp(CO)2 and N2H4", "what_changes": "the film or its face", "about": "These values are gathered from the members' own records, and the series may have further members that aren't given here. A pair of members is compared in the methods that have both. The methods disagree on it if two put it in opposite orders, each by more than any stated margin, and it's otherwise too close to tell if one is within that margin. Signs are counted likewise. A percentage is null where the mean size is within the margin. Agreement between methods doesn't show that they're right.", "quantities": [{"quantity": "the lowest temperature at which the film grows, limited or not, in K", "methods_and_checks": ["Our own mean-field simulations of thermal ALD on one face of the film, every 25 °C from 50 to 650 °C, with rate constants from plane-wave DFT: rev-vdW-DF2's structures and vibrations, and each functional's single points. Doses are 10 Pa of the precursor for 2 s and 100 Pa of each co-reactant for 10 s. optB88-vdW is close kin to rev-vdW-DF2, and RPBE has no dispersion, which can give a molecule a false barrier to landing. The model has only the film's own surface and buries free carbon only where a quantity says so, so it can miss the decomposition that ends a real window. It assumes that by-products never return, so that an uphill cycle can run, that a dose of Si or B limits itself, and that just one layer of a compound film can react in a cycle, and mixes freely. It also assumes that H and a co-reactant's own species don't crowd the precursor's, though in DFT's layers they do. Many windows rest on that, so a note gives rev-vdW-DF2's value with shared crowding where it differs. Each cycle has its own list of steps, whose choice can change a carbon-bearing precursor's growth hundreds of times, and decide whether there is any. A full layer can jam, since a step's products need their whole size in it, which can give a false lack of growth. Growth can be very sensitive to those sizes: making one residue 7% smaller cut one cycle's a hundredfold, and giving fragments that differ only in H their own sizes, in place of one, moved some onsets by over 200 K, in several functionals alike. Growth counts as the film's where it's near its composition, the precursor doesn't go on depositing with its residues, and no one foreign solid stays favoured, with over one atom a nm² of its foreign elements on the face, through all the doses (in unlimited growth, the precursor's) of the last cycle, or of most of the last ones where they swing. One usually is after some dose, so a real film may be impure. Growth doesn't count as self-limited where a longer dose of the precursor, or of a co-reactant with Al or Zn, was found to raise the deposit steeply, to several layers. All four functionals put every checked deposition from a halide, a carbonyl or RuO4 too far uphill, by about half of its enthalpy's mean size, so a lack of growth, or etching, may be false even where they agree. This model missed our pass mark against published processes (70% of each outcome right, and temperatures within 50 K, better than guessing their median and 75% in order). So did an earlier version, whose cases guided its changes. It ran at its own doses, on flat faces, and is fitted to no case, but wasn't built blind to any. Growth counted, self-limited or not, at any temperature that the paper tried, unless one foreign solid stayed favoured. The figures are rev-vdW-DF2's. Its new cases are too few for a pass. Of 6 processes that grew the metal, it grew it in 3, but all of those are just old cases with one more dose. In 6 that grew an oxide or a nitride, it grew no metal, but nothing else either. For 7 precursors, its temperatures of decomposition were a mean 219 K from the published ones (42% of the absolute temperature; +162 K with its sign), or 120 K (23%; +40 K) if their carbon can become graphite, against 85 K for guessing their median. Many of the published ones are only upper bounds, and one is disputed. On the old cases, which are no test of the changes, it grew the metal in 19 of the 24 that did (RPBE in 4, and rev-vdW-DF2 in 2 if every adsorbate crowds every other), and wrongly in 3 of the 11 that didn't. It was off by 78 K (16%; +58 K) in 18 lowest reported temperatures of growth, against 47 K for guessing, and by 267 K (50%; +255 K) in 8 of decomposition, or 126 K (24%; +37 K) with graphite, against 86 K. Temperatures outside 50 to 650 °C count as those ends, and without graphite 9 of the 15 precursors didn't decompose below 650 °C. Most of the processes that grew the metal burn the ligands of Ru, Rh or Ir, and none confirms the model's growth from a chloride, or of a silicide or an aluminide. The model also missed our pass mark on published processes for Co, Cu, Ni, Pt, W and four nitrides, with no silicide or aluminide among them. They were listed beforehand, but the model was then changed after runs on closely related cycles, and a few weren't calculated. In rev-vdW-DF2 it grew the metal in 13 of 15 that did (7 if every adsorbate crowds every other, and 4 in RPBE), though two of those were only a Cu precursor's own decomposition. The count stayed at 13 until more of nitrogen's steps were added, which made it 14, but that came after these results had been seen, so the gain is no test. It grew the metal in just 2 of 12 more that had been set aside as poorer tests. It grew a conducting nitride in 2 of 10 that did, and only from 450 °C. Of 28 that gave an oxide, another nitride or nothing, it wrongly grew the conductor in 11 (4 with that crowding), and nothing in 14. With O₂ or O₃ as the only co-reactant, all 12 processes of Co, Cu, Ni and W really gave oxides, but it gave the metal in 7. It was off by a mean 122 K (23% of the absolute temperature; +89 K with its sign) in 11 lowest reported temperatures of growth, most of all on the nitrides, against 79 K for guessing their median. In 11 temperatures of decomposition, many only bounds and none on Cu or Ni, it was off by 264 K (51%; +264 K), or 135 K (26%; +84 K) with graphite, against 66 K. Those figures count as 650 °C the 2 that didn't grow below that, and the 7 that didn't decompose (1 with graphite)."], "members": [{"member": "Ru(0001)", "note": "With shared crowding, 823 K. How much of it would form wasn't calculated. At 400 °C rev-vdW-DF2 favours solid C after Ru(C2H5)Cp(CO)2, by 0.97 eV an atom. The model keeps such atoms on top, for another dose to remove, so a real film may be less pure, or that solid. The precursor's carbon has no sink in the model's main runs, so any that stays shuts the face, and limits the growth by assumption. A lack of deposition by the precursor alone, or a window's upper end, is therefore no sign that it's stable. In the other limit, if its carbon can also become graphite with no barrier, which may be too easy, the precursor alone first goes on depositing at 375 °C in rev-vdW-DF2. Only bare C atoms and chains become graphite, so any other fragments can jam the face, and delay that by over 100 K. At 350 °C in optB88-vdW the cycles don't settle, but swing, and their mean is given. Such swings need the model's uniform layer, and may not be real.", "r²SCAN+rVV10": 698.0, "RPBE": 623.0}, {"member": "Ru(10-11)", "note": "With shared crowding, 748 K. How much of it would form wasn't calculated. At 400 °C rev-vdW-DF2 favours solid C after Ru(C2H5)Cp(CO)2, by 0.84 eV an atom. The model keeps such atoms on top, for another dose to remove, so a real film may be less pure, or that solid. The precursor's carbon has no sink in the model's main runs, so any that stays shuts the face, and limits the growth by assumption. A lack of deposition by the precursor alone, or a window's upper end, is therefore no sign that it's stable. In the other limit, if its carbon can also become graphite with no barrier, which may be too easy, the precursor alone first goes on depositing at 325 °C in rev-vdW-DF2. Only bare C atoms and chains become graphite, so any other fragments can jam the face, and delay that by over 100 K.", "r²SCAN+rVV10": 673.0}, {"member": "Ru(10-15)", "note": "With shared crowding, 773 K. The cycles already deposit from 673 K in rev-vdW-DF2 (solid C), 698 K in r²SCAN+rVV10 (solid C) and 673 K in optB88-vdW (solid C), and only the favouring of that solid keeps this from counting. How much of it would form wasn't calculated. In the model all sites are alike, and each fragment and top has the best place that was found, so on this face every site can act as the step's edge, and the terraces have no paths of their own. As the precursor lands, a ligand already lets go of much of its hold on the metal, so its binding includes that, and its first barriers aren't those of the whole molecule. Whether a search finds such a form is partly chance, and can make similar precursors' binding differ by over 2 eV. The precursor's carbon has no sink in the model's main runs, so any that stays shuts the face, and limits the growth by assumption. A lack of deposition by the precursor alone, or a window's upper end, is therefore no sign that it's stable. In the other limit, if its carbon can also become graphite with no barrier, which may be too easy, the precursor alone first goes on depositing at 300 °C in rev-vdW-DF2. Only bare C atoms and chains become graphite, so any other fragments can jam the face, and delay that by over 100 K.", "rev-vdW-DF2": 698.0, "r²SCAN+rVV10": 723.0, "optB88-vdW": 698.0, "RPBE": 673.0}]}, {"quantity": "the lowest temperature at which one dose of the precursor by itself leaves a C atom a nm² in broken ligands, in K", "methods_and_checks": ["Our own mean-field simulations of thermal ALD on one face of the film, every 25 °C from 50 to 650 °C, with rate constants from plane-wave DFT: rev-vdW-DF2's structures and vibrations, and each functional's single points. Doses are 10 Pa of the precursor for 2 s and 100 Pa of each co-reactant for 10 s. optB88-vdW is close kin to rev-vdW-DF2, and RPBE has no dispersion, which can give a molecule a false barrier to landing. The model has only the film's own surface and buries free carbon only where a quantity says so, so it can miss the decomposition that ends a real window. It assumes that by-products never return, so that an uphill cycle can run, that a dose of Si or B limits itself, and that just one layer of a compound film can react in a cycle, and mixes freely. It also assumes that H and a co-reactant's own species don't crowd the precursor's, though in DFT's layers they do. Many windows rest on that, so a note gives rev-vdW-DF2's value with shared crowding where it differs. Each cycle has its own list of steps, whose choice can change a carbon-bearing precursor's growth hundreds of times, and decide whether there is any. A full layer can jam, since a step's products need their whole size in it, which can give a false lack of growth. Growth can be very sensitive to those sizes: making one residue 7% smaller cut one cycle's a hundredfold, and giving fragments that differ only in H their own sizes, in place of one, moved some onsets by over 200 K, in several functionals alike. Growth counts as the film's where it's near its composition, the precursor doesn't go on depositing with its residues, and no one foreign solid stays favoured, with over one atom a nm² of its foreign elements on the face, through all the doses (in unlimited growth, the precursor's) of the last cycle, or of most of the last ones where they swing. One usually is after some dose, so a real film may be impure. Growth doesn't count as self-limited where a longer dose of the precursor, or of a co-reactant with Al or Zn, was found to raise the deposit steeply, to several layers. All four functionals put every checked deposition from a halide, a carbonyl or RuO4 too far uphill, by about half of its enthalpy's mean size, so a lack of growth, or etching, may be false even where they agree. This model missed our pass mark against published processes (70% of each outcome right, and temperatures within 50 K, better than guessing their median and 75% in order). So did an earlier version, whose cases guided its changes. It ran at its own doses, on flat faces, and is fitted to no case, but wasn't built blind to any. Growth counted, self-limited or not, at any temperature that the paper tried, unless one foreign solid stayed favoured. The figures are rev-vdW-DF2's. Its new cases are too few for a pass. Of 6 processes that grew the metal, it grew it in 3, but all of those are just old cases with one more dose. In 6 that grew an oxide or a nitride, it grew no metal, but nothing else either. For 7 precursors, its temperatures of decomposition were a mean 219 K from the published ones (42% of the absolute temperature; +162 K with its sign), or 120 K (23%; +40 K) if their carbon can become graphite, against 85 K for guessing their median. Many of the published ones are only upper bounds, and one is disputed. On the old cases, which are no test of the changes, it grew the metal in 19 of the 24 that did (RPBE in 4, and rev-vdW-DF2 in 2 if every adsorbate crowds every other), and wrongly in 3 of the 11 that didn't. It was off by 78 K (16%; +58 K) in 18 lowest reported temperatures of growth, against 47 K for guessing, and by 267 K (50%; +255 K) in 8 of decomposition, or 126 K (24%; +37 K) with graphite, against 86 K. Temperatures outside 50 to 650 °C count as those ends, and without graphite 9 of the 15 precursors didn't decompose below 650 °C. Most of the processes that grew the metal burn the ligands of Ru, Rh or Ir, and none confirms the model's growth from a chloride, or of a silicide or an aluminide. The model also missed our pass mark on published processes for Co, Cu, Ni, Pt, W and four nitrides, with no silicide or aluminide among them. They were listed beforehand, but the model was then changed after runs on closely related cycles, and a few weren't calculated. In rev-vdW-DF2 it grew the metal in 13 of 15 that did (7 if every adsorbate crowds every other, and 4 in RPBE), though two of those were only a Cu precursor's own decomposition. The count stayed at 13 until more of nitrogen's steps were added, which made it 14, but that came after these results had been seen, so the gain is no test. It grew the metal in just 2 of 12 more that had been set aside as poorer tests. It grew a conducting nitride in 2 of 10 that did, and only from 450 °C. Of 28 that gave an oxide, another nitride or nothing, it wrongly grew the conductor in 11 (4 with that crowding), and nothing in 14. With O₂ or O₃ as the only co-reactant, all 12 processes of Co, Cu, Ni and W really gave oxides, but it gave the metal in 7. It was off by a mean 122 K (23% of the absolute temperature; +89 K with its sign) in 11 lowest reported temperatures of growth, most of all on the nitrides, against 79 K for guessing their median. In 11 temperatures of decomposition, many only bounds and none on Cu or Ni, it was off by 264 K (51%; +264 K), or 135 K (26%; +84 K) with graphite, against 66 K. Those figures count as 650 °C the 2 that didn't grow below that, and the 7 that didn't decompose (1 with graphite)."], "members": [{"member": "Ru(0001)", "note": "Perhaps lower in rev-vdW-DF2, r²SCAN+rVV10, optB88-vdW and RPBE. The precursor's carbon has no sink in the model's main runs, so any that stays shuts the face, and limits the growth by assumption. A lack of deposition by the precursor alone, or a window's upper end, is therefore no sign that it's stable. In the other limit, if its carbon can also become graphite with no barrier, which may be too easy, the precursor alone first goes on depositing at 375 °C in rev-vdW-DF2. Only bare C atoms and chains become graphite, so any other fragments can jam the face, and delay that by over 100 K.", "rev-vdW-DF2": 323.0, "r²SCAN+rVV10": 323.0, "optB88-vdW": 323.0, "RPBE": 323.0}, {"member": "Ru(10-11)", "note": "Perhaps lower in rev-vdW-DF2, r²SCAN+rVV10, optB88-vdW and RPBE. The precursor's carbon has no sink in the model's main runs, so any that stays shuts the face, and limits the growth by assumption. A lack of deposition by the precursor alone, or a window's upper end, is therefore no sign that it's stable. In the other limit, if its carbon can also become graphite with no barrier, which may be too easy, the precursor alone first goes on depositing at 325 °C in rev-vdW-DF2. Only bare C atoms and chains become graphite, so any other fragments can jam the face, and delay that by over 100 K.", "rev-vdW-DF2": 323.0, "r²SCAN+rVV10": 323.0, "optB88-vdW": 323.0, "RPBE": 323.0}, {"member": "Ru(10-15)", "note": "Perhaps lower in rev-vdW-DF2, r²SCAN+rVV10, optB88-vdW and RPBE. With shared crowding, 348 K. In the model all sites are alike, and each fragment and top has the best place that was found, so on this face every site can act as the step's edge, and the terraces have no paths of their own. As the precursor lands, a ligand already lets go of much of its hold on the metal, so its binding includes that, and its first barriers aren't those of the whole molecule. Whether a search finds such a form is partly chance, and can make similar precursors' binding differ by over 2 eV. The precursor's carbon has no sink in the model's main runs, so any that stays shuts the face, and limits the growth by assumption. A lack of deposition by the precursor alone, or a window's upper end, is therefore no sign that it's stable. In the other limit, if its carbon can also become graphite with no barrier, which may be too easy, the precursor alone first goes on depositing at 300 °C in rev-vdW-DF2. Only bare C atoms and chains become graphite, so any other fragments can jam the face, and delay that by over 100 K.", "rev-vdW-DF2": 323.0, "r²SCAN+rVV10": 323.0, "optB88-vdW": 323.0, "RPBE": 323.0}], "agreement": {"margin": 25.0, "all methods but RPBE": {"on_each_member's_sign": {"agree": 3, "disagree": 0}, "on_each_pair's_order": {"agree": 0, "disagree": 0, "too_close_to_tell": 3}}, "all methods": {"on_each_member's_sign": {"agree": 3, "disagree": 0}, "on_each_pair's_order": {"agree": 0, "disagree": 0, "too_close_to_tell": 3}}, "r²SCAN+rVV10 against rev-vdW-DF2": {"on_each_member's_sign": {"agree": 3, "disagree": 0}, "on_each_pair's_order": {"agree": 0, "disagree": 0, "too_close_to_tell": 3}, "mean_difference": 0.0, "mean_absolute_difference_as_percent_of_the_mean_size": 0.0, "mean_absolute_difference_in_changes_between_members_as_percent_of_their_mean_size": null}, "optB88-vdW against rev-vdW-DF2": {"on_each_member's_sign": {"agree": 3, "disagree": 0}, "on_each_pair's_order": {"agree": 0, "disagree": 0, "too_close_to_tell": 3}, "mean_difference": 0.0, "mean_absolute_difference_as_percent_of_the_mean_size": 0.0, "mean_absolute_difference_in_changes_between_members_as_percent_of_their_mean_size": null}, "RPBE against rev-vdW-DF2": {"on_each_member's_sign": {"agree": 3, "disagree": 0}, "on_each_pair's_order": {"agree": 0, "disagree": 0, "too_close_to_tell": 3}, "mean_difference": 0.0, "mean_absolute_difference_as_percent_of_the_mean_size": 0.0, "mean_absolute_difference_in_changes_between_members_as_percent_of_their_mean_size": null}}}, {"quantity": "the lowest temperature at which the precursor by itself goes on depositing if its carbon can also become graphite with no barrier, in K", "methods_and_checks": ["Our own mean-field simulations of thermal ALD on one face of the film, every 25 °C from 50 to 650 °C, with rate constants from plane-wave DFT: rev-vdW-DF2's structures and vibrations, and each functional's single points. Doses are 10 Pa of the precursor for 2 s and 100 Pa of each co-reactant for 10 s. optB88-vdW is close kin to rev-vdW-DF2, and RPBE has no dispersion, which can give a molecule a false barrier to landing. The model has only the film's own surface and buries free carbon only where a quantity says so, so it can miss the decomposition that ends a real window. It assumes that by-products never return, so that an uphill cycle can run, that a dose of Si or B limits itself, and that just one layer of a compound film can react in a cycle, and mixes freely. It also assumes that H and a co-reactant's own species don't crowd the precursor's, though in DFT's layers they do. Many windows rest on that, so a note gives rev-vdW-DF2's value with shared crowding where it differs. Each cycle has its own list of steps, whose choice can change a carbon-bearing precursor's growth hundreds of times, and decide whether there is any. A full layer can jam, since a step's products need their whole size in it, which can give a false lack of growth. Growth can be very sensitive to those sizes: making one residue 7% smaller cut one cycle's a hundredfold, and giving fragments that differ only in H their own sizes, in place of one, moved some onsets by over 200 K, in several functionals alike. Growth counts as the film's where it's near its composition, the precursor doesn't go on depositing with its residues, and no one foreign solid stays favoured, with over one atom a nm² of its foreign elements on the face, through all the doses (in unlimited growth, the precursor's) of the last cycle, or of most of the last ones where they swing. One usually is after some dose, so a real film may be impure. Growth doesn't count as self-limited where a longer dose of the precursor, or of a co-reactant with Al or Zn, was found to raise the deposit steeply, to several layers. All four functionals put every checked deposition from a halide, a carbonyl or RuO4 too far uphill, by about half of its enthalpy's mean size, so a lack of growth, or etching, may be false even where they agree. This model missed our pass mark against published processes (70% of each outcome right, and temperatures within 50 K, better than guessing their median and 75% in order). So did an earlier version, whose cases guided its changes. It ran at its own doses, on flat faces, and is fitted to no case, but wasn't built blind to any. Growth counted, self-limited or not, at any temperature that the paper tried, unless one foreign solid stayed favoured. The figures are rev-vdW-DF2's. Its new cases are too few for a pass. Of 6 processes that grew the metal, it grew it in 3, but all of those are just old cases with one more dose. In 6 that grew an oxide or a nitride, it grew no metal, but nothing else either. For 7 precursors, its temperatures of decomposition were a mean 219 K from the published ones (42% of the absolute temperature; +162 K with its sign), or 120 K (23%; +40 K) if their carbon can become graphite, against 85 K for guessing their median. Many of the published ones are only upper bounds, and one is disputed. On the old cases, which are no test of the changes, it grew the metal in 19 of the 24 that did (RPBE in 4, and rev-vdW-DF2 in 2 if every adsorbate crowds every other), and wrongly in 3 of the 11 that didn't. It was off by 78 K (16%; +58 K) in 18 lowest reported temperatures of growth, against 47 K for guessing, and by 267 K (50%; +255 K) in 8 of decomposition, or 126 K (24%; +37 K) with graphite, against 86 K. Temperatures outside 50 to 650 °C count as those ends, and without graphite 9 of the 15 precursors didn't decompose below 650 °C. Most of the processes that grew the metal burn the ligands of Ru, Rh or Ir, and none confirms the model's growth from a chloride, or of a silicide or an aluminide. The model also missed our pass mark on published processes for Co, Cu, Ni, Pt, W and four nitrides, with no silicide or aluminide among them. They were listed beforehand, but the model was then changed after runs on closely related cycles, and a few weren't calculated. In rev-vdW-DF2 it grew the metal in 13 of 15 that did (7 if every adsorbate crowds every other, and 4 in RPBE), though two of those were only a Cu precursor's own decomposition. The count stayed at 13 until more of nitrogen's steps were added, which made it 14, but that came after these results had been seen, so the gain is no test. It grew the metal in just 2 of 12 more that had been set aside as poorer tests. It grew a conducting nitride in 2 of 10 that did, and only from 450 °C. Of 28 that gave an oxide, another nitride or nothing, it wrongly grew the conductor in 11 (4 with that crowding), and nothing in 14. With O₂ or O₃ as the only co-reactant, all 12 processes of Co, Cu, Ni and W really gave oxides, but it gave the metal in 7. It was off by a mean 122 K (23% of the absolute temperature; +89 K with its sign) in 11 lowest reported temperatures of growth, most of all on the nitrides, against 79 K for guessing their median. In 11 temperatures of decomposition, many only bounds and none on Cu or Ni, it was off by 264 K (51%; +264 K), or 135 K (26%; +84 K) with graphite, against 66 K. Those figures count as 650 °C the 2 that didn't grow below that, and the 7 that didn't decompose (1 with graphite)."], "members": [{"member": "Ru(0001)", "note": "With shared crowding, 623 K. The precursor's carbon has no sink in the model's main runs, so any that stays shuts the face, and limits the growth by assumption. A lack of deposition by the precursor alone, or a window's upper end, is therefore no sign that it's stable. In the other limit, if its carbon can also become graphite with no barrier, which may be too easy, the precursor alone first goes on depositing at 375 °C in rev-vdW-DF2. Only bare C atoms and chains become graphite, so any other fragments can jam the face, and delay that by over 100 K.", "r²SCAN+rVV10": 673.0, "optB88-vdW": 623.0, "RPBE": 573.0}, {"member": "Ru(10-11)", "note": "No temperature can be given in RPBE. The precursor's carbon has no sink in the model's main runs, so any that stays shuts the face, and limits the growth by assumption. A lack of deposition by the precursor alone, or a window's upper end, is therefore no sign that it's stable. In the other limit, if its carbon can also become graphite with no barrier, which may be too easy, the precursor alone first goes on depositing at 325 °C in rev-vdW-DF2. Only bare C atoms and chains become graphite, so any other fragments can jam the face, and delay that by over 100 K.", "rev-vdW-DF2": 598.0, "r²SCAN+rVV10": 623.0, "optB88-vdW": 598.0}, {"member": "Ru(10-15)", "note": "In the model all sites are alike, and each fragment and top has the best place that was found, so on this face every site can act as the step's edge, and the terraces have no paths of their own. As the precursor lands, a ligand already lets go of much of its hold on the metal, so its binding includes that, and its first barriers aren't those of the whole molecule. Whether a search finds such a form is partly chance, and can make similar precursors' binding differ by over 2 eV. The precursor's carbon has no sink in the model's main runs, so any that stays shuts the face, and limits the growth by assumption. A lack of deposition by the precursor alone, or a window's upper end, is therefore no sign that it's stable. In the other limit, if its carbon can also become graphite with no barrier, which may be too easy, the precursor alone first goes on depositing at 300 °C in rev-vdW-DF2. Only bare C atoms and chains become graphite, so any other fragments can jam the face, and delay that by over 100 K.", "rev-vdW-DF2": 573.0, "r²SCAN+rVV10": 623.0, "optB88-vdW": 573.0}]}, {"quantity": "the width of the film's window of self-limited growth up to 400 °C, in K (25 for each temperature in it)", "methods_and_checks": ["Our own mean-field simulations of thermal ALD on one face of the film, every 25 °C from 50 to 650 °C, with rate constants from plane-wave DFT: rev-vdW-DF2's structures and vibrations, and each functional's single points. Doses are 10 Pa of the precursor for 2 s and 100 Pa of each co-reactant for 10 s. optB88-vdW is close kin to rev-vdW-DF2, and RPBE has no dispersion, which can give a molecule a false barrier to landing. The model has only the film's own surface and buries free carbon only where a quantity says so, so it can miss the decomposition that ends a real window. It assumes that by-products never return, so that an uphill cycle can run, that a dose of Si or B limits itself, and that just one layer of a compound film can react in a cycle, and mixes freely. It also assumes that H and a co-reactant's own species don't crowd the precursor's, though in DFT's layers they do. Many windows rest on that, so a note gives rev-vdW-DF2's value with shared crowding where it differs. Each cycle has its own list of steps, whose choice can change a carbon-bearing precursor's growth hundreds of times, and decide whether there is any. A full layer can jam, since a step's products need their whole size in it, which can give a false lack of growth. Growth can be very sensitive to those sizes: making one residue 7% smaller cut one cycle's a hundredfold, and giving fragments that differ only in H their own sizes, in place of one, moved some onsets by over 200 K, in several functionals alike. Growth counts as the film's where it's near its composition, the precursor doesn't go on depositing with its residues, and no one foreign solid stays favoured, with over one atom a nm² of its foreign elements on the face, through all the doses (in unlimited growth, the precursor's) of the last cycle, or of most of the last ones where they swing. One usually is after some dose, so a real film may be impure. Growth doesn't count as self-limited where a longer dose of the precursor, or of a co-reactant with Al or Zn, was found to raise the deposit steeply, to several layers. All four functionals put every checked deposition from a halide, a carbonyl or RuO4 too far uphill, by about half of its enthalpy's mean size, so a lack of growth, or etching, may be false even where they agree. This model missed our pass mark against published processes (70% of each outcome right, and temperatures within 50 K, better than guessing their median and 75% in order). So did an earlier version, whose cases guided its changes. It ran at its own doses, on flat faces, and is fitted to no case, but wasn't built blind to any. Growth counted, self-limited or not, at any temperature that the paper tried, unless one foreign solid stayed favoured. The figures are rev-vdW-DF2's. Its new cases are too few for a pass. Of 6 processes that grew the metal, it grew it in 3, but all of those are just old cases with one more dose. In 6 that grew an oxide or a nitride, it grew no metal, but nothing else either. For 7 precursors, its temperatures of decomposition were a mean 219 K from the published ones (42% of the absolute temperature; +162 K with its sign), or 120 K (23%; +40 K) if their carbon can become graphite, against 85 K for guessing their median. Many of the published ones are only upper bounds, and one is disputed. On the old cases, which are no test of the changes, it grew the metal in 19 of the 24 that did (RPBE in 4, and rev-vdW-DF2 in 2 if every adsorbate crowds every other), and wrongly in 3 of the 11 that didn't. It was off by 78 K (16%; +58 K) in 18 lowest reported temperatures of growth, against 47 K for guessing, and by 267 K (50%; +255 K) in 8 of decomposition, or 126 K (24%; +37 K) with graphite, against 86 K. Temperatures outside 50 to 650 °C count as those ends, and without graphite 9 of the 15 precursors didn't decompose below 650 °C. Most of the processes that grew the metal burn the ligands of Ru, Rh or Ir, and none confirms the model's growth from a chloride, or of a silicide or an aluminide. The model also missed our pass mark on published processes for Co, Cu, Ni, Pt, W and four nitrides, with no silicide or aluminide among them. They were listed beforehand, but the model was then changed after runs on closely related cycles, and a few weren't calculated. In rev-vdW-DF2 it grew the metal in 13 of 15 that did (7 if every adsorbate crowds every other, and 4 in RPBE), though two of those were only a Cu precursor's own decomposition. The count stayed at 13 until more of nitrogen's steps were added, which made it 14, but that came after these results had been seen, so the gain is no test. It grew the metal in just 2 of 12 more that had been set aside as poorer tests. It grew a conducting nitride in 2 of 10 that did, and only from 450 °C. Of 28 that gave an oxide, another nitride or nothing, it wrongly grew the conductor in 11 (4 with that crowding), and nothing in 14. With O₂ or O₃ as the only co-reactant, all 12 processes of Co, Cu, Ni and W really gave oxides, but it gave the metal in 7. It was off by a mean 122 K (23% of the absolute temperature; +89 K with its sign) in 11 lowest reported temperatures of growth, most of all on the nitrides, against 79 K for guessing their median. In 11 temperatures of decomposition, many only bounds and none on Cu or Ni, it was off by 264 K (51%; +264 K), or 135 K (26%; +84 K) with graphite, against 66 K. Those figures count as 650 °C the 2 that didn't grow below that, and the 7 that didn't decompose (1 with graphite)."], "members": [{"member": "Ru(0001)", "note": "With shared crowding, 0 K. The precursor's own deposition leaves 0 K of rev-vdW-DF2's window if its carbon can also become graphite with no barrier. At 400 °C rev-vdW-DF2 favours solid C after Ru(C2H5)Cp(CO)2, by 0.97 eV an atom. The model keeps such atoms on top, for another dose to remove, so a real film may be less pure, or that solid. The precursor's carbon has no sink in the model's main runs, so any that stays shuts the face, and limits the growth by assumption. A lack of deposition by the precursor alone, or a window's upper end, is therefore no sign that it's stable. In the other limit, if its carbon can also become graphite with no barrier, which may be too easy, the precursor alone first goes on depositing at 375 °C in rev-vdW-DF2. Only bare C atoms and chains become graphite, so any other fragments can jam the face, and delay that by over 100 K. At 350 °C in optB88-vdW the cycles don't settle, but swing, and their mean is given. Such swings need the model's uniform layer, and may not be real.", "r²SCAN+rVV10": 0.0}, {"member": "Ru(10-11)", "note": "With shared crowding, 0 K. The precursor's own deposition leaves 0 K of rev-vdW-DF2's window if its carbon can also become graphite with no barrier. At 400 °C rev-vdW-DF2 favours solid C after Ru(C2H5)Cp(CO)2, by 0.84 eV an atom. The model keeps such atoms on top, for another dose to remove, so a real film may be less pure, or that solid. The precursor's carbon has no sink in the model's main runs, so any that stays shuts the face, and limits the growth by assumption. A lack of deposition by the precursor alone, or a window's upper end, is therefore no sign that it's stable. In the other limit, if its carbon can also become graphite with no barrier, which may be too easy, the precursor alone first goes on depositing at 325 °C in rev-vdW-DF2. Only bare C atoms and chains become graphite, so any other fragments can jam the face, and delay that by over 100 K.", "r²SCAN+rVV10": 25.0}, {"member": "Ru(10-15)", "note": "In the model all sites are alike, and each fragment and top has the best place that was found, so on this face every site can act as the step's edge, and the terraces have no paths of their own. As the precursor lands, a ligand already lets go of much of its hold on the metal, so its binding includes that, and its first barriers aren't those of the whole molecule. Whether a search finds such a form is partly chance, and can make similar precursors' binding differ by over 2 eV. The precursor's carbon has no sink in the model's main runs, so any that stays shuts the face, and limits the growth by assumption. A lack of deposition by the precursor alone, or a window's upper end, is therefore no sign that it's stable. In the other limit, if its carbon can also become graphite with no barrier, which may be too easy, the precursor alone first goes on depositing at 300 °C in rev-vdW-DF2. Only bare C atoms and chains become graphite, so any other fragments can jam the face, and delay that by over 100 K.", "rev-vdW-DF2": 0.0, "r²SCAN+rVV10": 0.0, "optB88-vdW": 0.0, "RPBE": 25.0}]}]}